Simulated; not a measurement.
{"series": "Thermal ALD on C54-TiSi₂(131) with Si3H8", "what_changes": "the metal's precursor", "about": "These values are gathered from the members' own records, and the series may have further members that aren't given here. A pair of members is compared in the methods that have both. The methods disagree on it if two put it in opposite orders, each by more than any stated margin, and it's otherwise too close to tell if one is within that margin. Signs are counted likewise. A percentage is null where the mean size is within the margin. Agreement between methods doesn't show that they're right.", "quantities": [{"quantity": "the lowest temperature at which the film grows, limited or not, in K", "methods_and_checks": ["Our own mean-field simulations of thermal ALD on one face of the film, every 25 °C from 50 to 650 °C, with rate constants from plane-wave DFT: rev-vdW-DF2's structures and vibrations, and each functional's single points. The model has only the film's own surface and buries free carbon only where a quantity says so, so it can miss the decomposition that ends a real window. It assumes that by-products never return, so that an uphill cycle can run, that a dose of Si or B limits itself, and that just one layer of a compound film can react in a cycle, and mixes freely. It also assumes that H and a co-reactant's own species don't crowd the precursor's, though in DFT's layers they do. Many windows rest on that, so a note gives rev-vdW-DF2's value with shared crowding where it differs. Each cycle has its own list of steps, whose choice can change a carbon-bearing precursor's growth hundreds of times, and decide whether there is any. A full layer can jam, since a step's products need their whole size in it, which can give a false lack of growth. Growth can be very sensitive to those sizes: making one residue 7% smaller cut one cycle's a hundredfold, and giving fragments that differ only in H their own sizes, in place of one, moved some onsets by over 200 K, in several functionals alike. Growth counts as the film's where it's near its composition, the precursor doesn't go on depositing with its residues, and no one foreign solid stays favoured, with over one atom a nm² of its foreign elements on the face, through all the doses (in unlimited growth, the precursor's) of the last cycle, or of most of the last ones where they swing. One usually is after some dose, so a real film may be impure. Growth doesn't count as self-limited where a longer dose of the precursor, or of a co-reactant with Al or Zn, was found to raise the deposit steeply, to several layers. All four functionals put every checked deposition from a halide, a carbonyl or RuO4 too far uphill, by about half of its enthalpy's mean size, so a lack of growth, or etching, may be false even where they agree. This model missed our pass mark against published processes (70% of each outcome right, and temperatures within 50 K, better than guessing their median and 75% in order). So did an earlier version, whose cases guided its changes. It ran at its own doses, on flat faces, and is fitted to no case, but wasn't built blind to any. Growth counted, self-limited or not, at any temperature that the paper tried, unless one foreign solid stayed favoured. The figures are rev-vdW-DF2's. Its new cases are too few for a pass. Of 6 processes that grew the metal, it grew it in 3, but all of those are just old cases with one more dose. In 6 that grew an oxide or a nitride, it grew no metal, but nothing else either. For 7 precursors, its temperatures of decomposition were a mean 219 K from the published ones (42% of the absolute temperature; +162 K with its sign), or 120 K (23%; +40 K) if their carbon can become graphite, against 85 K for guessing their median. Many of the published ones are only upper bounds, and one is disputed. On the old cases, which are no test of the changes, it grew the metal in 19 of the 24 that did (RPBE in 4, and rev-vdW-DF2 in 2 if every adsorbate crowds every other), and wrongly in 3 of the 11 that didn't. It was off by 78 K (16%; +58 K) in 18 lowest reported temperatures of growth, against 47 K for guessing, and by 267 K (50%; +255 K) in 8 of decomposition, or 126 K (24%; +37 K) with graphite, against 86 K. Temperatures outside 50 to 650 °C count as those ends, and without graphite 9 of the 15 precursors didn't decompose below 650 °C. Most of the processes that grew the metal burn the ligands of Ru, Rh or Ir, and none confirms the model's growth from a chloride, or of a silicide or an aluminide. The model also missed our pass mark on published processes for Co, Cu, Ni, Pt, W and four nitrides, with no silicide or aluminide among them. They were listed beforehand, but the model was then changed after runs on closely related cycles, and a few weren't calculated. In rev-vdW-DF2 it grew the metal in 13 of 15 that did (7 if every adsorbate crowds every other, and 4 in RPBE), though two of those were only a Cu precursor's own decomposition. The count stayed at 13 until more of nitrogen's steps were added, which made it 14, but that came after these results had been seen, so the gain is no test. It grew the metal in just 2 of 12 more that had been set aside as poorer tests. It grew a conducting nitride in 2 of 10 that did, and only from 450 °C. Of 28 that gave an oxide, another nitride or nothing, it wrongly grew the conductor in 11 (4 with that crowding), and nothing in 14. With O₂ or O₃ as the only co-reactant, all 12 processes of Co, Cu, Ni and W really gave oxides, but it gave the metal in 7. It was off by a mean 122 K (23% of the absolute temperature; +89 K with its sign) in 11 lowest reported temperatures of growth, most of all on the nitrides, against 79 K for guessing their median. In 11 temperatures of decomposition, many only bounds and none on Cu or Ni, it was off by 264 K (51%; +264 K), or 135 K (26%; +84 K) with graphite, against 66 K. Those figures count as 650 °C the 2 that didn't grow below that, and the 7 that didn't decompose (1 with graphite)."], "members": [{"member": "Ti(C6H6)2", "note": "None up to 923 K in rev-vdW-DF2, r²SCAN+rVV10, optB88-vdW and RPBE. The precursor's carbon has no sink in the model's main runs, so any that stays shuts the face, and limits the growth by assumption. A lack of deposition by the precursor alone, or a window's upper end, is therefore no sign that it's stable. In the other limit, if its carbon can also become graphite with no barrier, which may be too easy, the precursor alone first goes on depositing at 325 °C in rev-vdW-DF2. Near or below the simulated amounts of Si*, DFT's layers rebuild the face or react, so their saturation is unsure, and a real face may go on reacting."}, {"member": "Ti(CH3)2Cp2", "note": "None up to 923 K in rev-vdW-DF2, r²SCAN+rVV10, optB88-vdW and RPBE. The precursor's carbon has no sink in the model's main runs, so any that stays shuts the face, and limits the growth by assumption. A lack of deposition by the precursor alone, or a window's upper end, is therefore no sign that it's stable. In the other limit, if its carbon can also become graphite with no barrier, which may be too easy, the precursor alone first goes on depositing at 375 °C in rev-vdW-DF2. Near or below the simulated amounts of Si*, DFT's layers rebuild the face or react, so their saturation is unsure, and a real face may go on reacting."}, {"member": "Ti(CH3)Cl3", "note": "None up to 923 K in rev-vdW-DF2, r²SCAN+rVV10, optB88-vdW and RPBE. With shared crowding, 798 K. The cycles already deposit from 573 K in RPBE (solid C), and only the favouring of that solid keeps this from counting. How much of it would form wasn't calculated. Any metal from the precursor by itself grows at this compound face's rates, though it would soon cover the face, so such growth may be false. The precursor's carbon has no sink in the model's main runs, so any that stays shuts the face, and limits the growth by assumption. A lack of deposition by the precursor alone, or a window's upper end, is therefore no sign that it's stable. In the other limit, if its carbon can also become graphite with no barrier, which may be too easy, the precursor alone first goes on depositing at 275 °C in rev-vdW-DF2. TiCl3 leaves as fast as its vapour pressure in the model allows at 175 °C in rev-vdW-DF2; 200 to 225 °C in r²SCAN+rVV10; 225 to 250 °C in optB88-vdW. That rate is an upper bound, and the pressure can be several powers of ten off, so any etching, onset or end of growth there is unsure. Near or below the simulated amounts of Si*, DFT's layers rebuild the face or react, so their saturation is unsure, and a real face may go on reacting."}, {"member": "Ti(CH3CH(CH3)O)4", "note": "None up to 923 K in rev-vdW-DF2, r²SCAN+rVV10, optB88-vdW and RPBE. The cycles already deposit from 498 K in RPBE (solid SiC), and only the favouring of that solid keeps this from counting. How much of it would form wasn't calculated. Any metal from the precursor by itself grows at this compound face's rates, though it would soon cover the face, so such growth may be false. The precursor's carbon has no sink in the model's main runs, so any that stays shuts the face, and limits the growth by assumption. A lack of deposition by the precursor alone, or a window's upper end, is therefore no sign that it's stable. In the other limit, if its carbon can also become graphite with no barrier, which may be too easy, the precursor alone first goes on depositing at 300 °C in rev-vdW-DF2. Near or below the simulated amounts of Si*, DFT's layers rebuild the face or react, so their saturation is unsure, and a real face may go on reacting."}, {"member": "Ti(N(CH3)2)2Cl2", "note": "None up to 923 K in rev-vdW-DF2, r²SCAN+rVV10, optB88-vdW and RPBE. The cycles already deposit from 773 K in optB88-vdW (solid C), and only the favouring of that solid keeps this from counting. How much of it would form wasn't calculated. Any metal from the precursor by itself grows at this compound face's rates, though it would soon cover the face, so such growth may be false. The precursor's carbon has no sink in the model's main runs, so any that stays shuts the face, and limits the growth by assumption. A lack of deposition by the precursor alone, or a window's upper end, is therefore no sign that it's stable. In the other limit, if its carbon can also become graphite with no barrier, which may be too easy, the precursor alone first goes on depositing at 500 °C in rev-vdW-DF2."}, {"member": "Ti(N(CH3)2)3Cp", "note": "None up to 923 K in rev-vdW-DF2, r²SCAN+rVV10, optB88-vdW and RPBE. As the precursor lands, a ligand already lets go of much of its hold on the metal, so its binding includes that, and its first barriers aren't those of the whole molecule. Whether a search finds such a form is partly chance, and can make similar precursors' binding differ by over 2 eV. The precursor's carbon has no sink in the model's main runs, so any that stays shuts the face, and limits the growth by assumption. A lack of deposition by the precursor alone, or a window's upper end, is therefore no sign that it's stable. In the other limit, if its carbon can also become graphite with no barrier, which may be too easy, the precursor alone first goes on depositing at 400 °C in rev-vdW-DF2. Near or below the simulated amounts of Si*, DFT's layers rebuild the face or react, so their saturation is unsure, and a real face may go on reacting."}, {"member": "Ti(N(CH3)2)4", "note": "None up to 923 K in rev-vdW-DF2, r²SCAN+rVV10, optB88-vdW and RPBE. The precursor's carbon has no sink in the model's main runs, so any that stays shuts the face, and limits the growth by assumption. A lack of deposition by the precursor alone, or a window's upper end, is therefore no sign that it's stable. In the other limit, if its carbon can also become graphite with no barrier, which may be too easy, the precursor alone first goes on depositing at 375 °C in rev-vdW-DF2. Near or below the simulated amounts of Si*, DFT's layers rebuild the face or react, so their saturation is unsure, and a real face may go on reacting."}, {"member": "TiBr4", "note": "None up to 923 K in r²SCAN+rVV10. With shared crowding, 698 K. Up to 400 °C the film is etched as TiBr3 in only some functionals (400 °C in RPBE), so that may be their error.", "rev-vdW-DF2": 673.0, "optB88-vdW": 698.0, "RPBE": 573.0}, {"member": "TiCl4", "note": "None up to 923 K in r²SCAN+rVV10 and optB88-vdW. With shared crowding, 673 K. Whether the film grows up to 400 °C in rev-vdW-DF2 is reversed if a metal atom can join or leave the film with one halogen, as at a kink.", "rev-vdW-DF2": 723.0, "RPBE": 623.0}, {"member": "TiCpCl3", "note": "None up to 923 K in rev-vdW-DF2, r²SCAN+rVV10, optB88-vdW and RPBE. The precursor's carbon has no sink in the model's main runs, so any that stays shuts the face, and limits the growth by assumption. A lack of deposition by the precursor alone, or a window's upper end, is therefore no sign that it's stable. In the other limit, if its carbon can also become graphite with no barrier, which may be too easy, the precursor alone first goes on depositing at 425 °C in rev-vdW-DF2. Near or below the simulated amounts of Si*, DFT's layers rebuild the face or react, so their saturation is unsure, and a real face may go on reacting."}, {"member": "TiF4", "note": "With shared crowding, 673 K. TiF3 leaves as fast as its vapour pressure in the model allows at 275 to 325 °C in rev-vdW-DF2; 375 to 475 °C in r²SCAN+rVV10; 325 to 400 °C in optB88-vdW. That rate is an upper bound, and the pressure can be several powers of ten off, so any etching, onset or end of growth there is unsure. Whether the film grows up to 400 °C in rev-vdW-DF2 is reversed if a metal atom can join or leave the film with one halogen, as at a kink.", "rev-vdW-DF2": 698.0, "r²SCAN+rVV10": 773.0, "optB88-vdW": 698.0, "RPBE": 648.0}, {"member": "TiI4", "note": "With shared crowding, 698 K. Up to 400 °C the film is etched as TiI3 (which is assumed to be as volatile as TiBr3) in only some functionals (375 to 400 °C in RPBE), so that may be their error. At 325 °C in rev-vdW-DF2 the face grows under a layer of TiI3*, whose volatility is assumed and whose size is rough, so that growth may be false.", "rev-vdW-DF2": 598.0, "r²SCAN+rVV10": 648.0, "optB88-vdW": 598.0, "RPBE": 523.0}], "agreement": {"all methods but RPBE": {"on_each_member's_sign": {"agree": 3, "disagree": 0}, "on_each_pair's_order": {"agree": 2, "disagree": 0, "too_close_to_tell": 1}}, "all methods": {"on_each_member's_sign": {"agree": 4, "disagree": 0}, "on_each_pair's_order": {"agree": 4, "disagree": 0, "too_close_to_tell": 2}}, "optB88-vdW against rev-vdW-DF2": {"on_each_member's_sign": {"agree": 3, "disagree": 0}, "on_each_pair's_order": {"agree": 2, "disagree": 0, "too_close_to_tell": 1}, "mean_difference": 8.33, "mean_absolute_difference_as_percent_of_the_mean_size": 1.3}, "r²SCAN+rVV10 against rev-vdW-DF2": {"on_each_member's_sign": {"agree": 2, "disagree": 0}, "on_each_pair's_order": {"agree": 1, "disagree": 0}, "mean_difference": 62.5, "mean_absolute_difference_as_percent_of_the_mean_size": 9.6}, "RPBE against rev-vdW-DF2": {"on_each_member's_sign": {"agree": 4, "disagree": 0}, "on_each_pair's_order": {"agree": 4, "disagree": 0, "too_close_to_tell": 2}, "mean_difference": -81.2, "mean_absolute_difference_as_percent_of_the_mean_size": 12.1, "mean_absolute_difference_in_changes_between_members_as_percent_of_their_mean_size": 43.8}}}, {"quantity": "the lowest temperature at which the precursor by itself goes on depositing its metal, or a carbide, nitride, oxide or phosphide of it, in K", "methods_and_checks": ["Our own mean-field simulations of thermal ALD on one face of the film, every 25 °C from 50 to 650 °C, with rate constants from plane-wave DFT: rev-vdW-DF2's structures and vibrations, and each functional's single points. The model has only the film's own surface and buries free carbon only where a quantity says so, so it can miss the decomposition that ends a real window. It assumes that by-products never return, so that an uphill cycle can run, that a dose of Si or B limits itself, and that just one layer of a compound film can react in a cycle, and mixes freely. It also assumes that H and a co-reactant's own species don't crowd the precursor's, though in DFT's layers they do. Many windows rest on that, so a note gives rev-vdW-DF2's value with shared crowding where it differs. Each cycle has its own list of steps, whose choice can change a carbon-bearing precursor's growth hundreds of times, and decide whether there is any. A full layer can jam, since a step's products need their whole size in it, which can give a false lack of growth. Growth can be very sensitive to those sizes: making one residue 7% smaller cut one cycle's a hundredfold, and giving fragments that differ only in H their own sizes, in place of one, moved some onsets by over 200 K, in several functionals alike. Growth counts as the film's where it's near its composition, the precursor doesn't go on depositing with its residues, and no one foreign solid stays favoured, with over one atom a nm² of its foreign elements on the face, through all the doses (in unlimited growth, the precursor's) of the last cycle, or of most of the last ones where they swing. One usually is after some dose, so a real film may be impure. Growth doesn't count as self-limited where a longer dose of the precursor, or of a co-reactant with Al or Zn, was found to raise the deposit steeply, to several layers. All four functionals put every checked deposition from a halide, a carbonyl or RuO4 too far uphill, by about half of its enthalpy's mean size, so a lack of growth, or etching, may be false even where they agree. This model missed our pass mark against published processes (70% of each outcome right, and temperatures within 50 K, better than guessing their median and 75% in order). So did an earlier version, whose cases guided its changes. It ran at its own doses, on flat faces, and is fitted to no case, but wasn't built blind to any. Growth counted, self-limited or not, at any temperature that the paper tried, unless one foreign solid stayed favoured. The figures are rev-vdW-DF2's. Its new cases are too few for a pass. Of 6 processes that grew the metal, it grew it in 3, but all of those are just old cases with one more dose. In 6 that grew an oxide or a nitride, it grew no metal, but nothing else either. For 7 precursors, its temperatures of decomposition were a mean 219 K from the published ones (42% of the absolute temperature; +162 K with its sign), or 120 K (23%; +40 K) if their carbon can become graphite, against 85 K for guessing their median. Many of the published ones are only upper bounds, and one is disputed. On the old cases, which are no test of the changes, it grew the metal in 19 of the 24 that did (RPBE in 4, and rev-vdW-DF2 in 2 if every adsorbate crowds every other), and wrongly in 3 of the 11 that didn't. It was off by 78 K (16%; +58 K) in 18 lowest reported temperatures of growth, against 47 K for guessing, and by 267 K (50%; +255 K) in 8 of decomposition, or 126 K (24%; +37 K) with graphite, against 86 K. Temperatures outside 50 to 650 °C count as those ends, and without graphite 9 of the 15 precursors didn't decompose below 650 °C. Most of the processes that grew the metal burn the ligands of Ru, Rh or Ir, and none confirms the model's growth from a chloride, or of a silicide or an aluminide. The model also missed our pass mark on published processes for Co, Cu, Ni, Pt, W and four nitrides, with no silicide or aluminide among them. They were listed beforehand, but the model was then changed after runs on closely related cycles, and a few weren't calculated. In rev-vdW-DF2 it grew the metal in 13 of 15 that did (7 if every adsorbate crowds every other, and 4 in RPBE), though two of those were only a Cu precursor's own decomposition. The count stayed at 13 until more of nitrogen's steps were added, which made it 14, but that came after these results had been seen, so the gain is no test. It grew the metal in just 2 of 12 more that had been set aside as poorer tests. It grew a conducting nitride in 2 of 10 that did, and only from 450 °C. Of 28 that gave an oxide, another nitride or nothing, it wrongly grew the conductor in 11 (4 with that crowding), and nothing in 14. With O₂ or O₃ as the only co-reactant, all 12 processes of Co, Cu, Ni and W really gave oxides, but it gave the metal in 7. It was off by a mean 122 K (23% of the absolute temperature; +89 K with its sign) in 11 lowest reported temperatures of growth, most of all on the nitrides, against 79 K for guessing their median. In 11 temperatures of decomposition, many only bounds and none on Cu or Ni, it was off by 264 K (51%; +264 K), or 135 K (26%; +84 K) with graphite, against 66 K. Those figures count as 650 °C the 2 that didn't grow below that, and the 7 that didn't decompose (1 with graphite)."], "members": [{"member": "Ti(C6H6)2", "note": "No temperature can be given in rev-vdW-DF2, r²SCAN+rVV10, optB88-vdW and RPBE. The precursor's carbon has no sink in the model's main runs, so any that stays shuts the face, and limits the growth by assumption. A lack of deposition by the precursor alone, or a window's upper end, is therefore no sign that it's stable. In the other limit, if its carbon can also become graphite with no barrier, which may be too easy, the precursor alone first goes on depositing at 325 °C in rev-vdW-DF2."}, {"member": "Ti(CH3)2Cp2", "note": "No temperature can be given in rev-vdW-DF2, r²SCAN+rVV10, optB88-vdW and RPBE. The precursor's carbon has no sink in the model's main runs, so any that stays shuts the face, and limits the growth by assumption. A lack of deposition by the precursor alone, or a window's upper end, is therefore no sign that it's stable. In the other limit, if its carbon can also become graphite with no barrier, which may be too easy, the precursor alone first goes on depositing at 375 °C in rev-vdW-DF2."}, {"member": "Ti(CH3)Cl3", "note": "No temperature can be given in rev-vdW-DF2 and r²SCAN+rVV10. With shared crowding, 523 K. Any metal from the precursor by itself grows at this compound face's rates, though it would soon cover the face, so such growth may be false. The precursor's carbon has no sink in the model's main runs, so any that stays shuts the face, and limits the growth by assumption. A lack of deposition by the precursor alone, or a window's upper end, is therefore no sign that it's stable. In the other limit, if its carbon can also become graphite with no barrier, which may be too easy, the precursor alone first goes on depositing at 275 °C in rev-vdW-DF2. TiCl3 leaves as fast as its vapour pressure in the model allows at 200 to 225 °C in r²SCAN+rVV10; 225 to 250 °C in optB88-vdW. That rate is an upper bound, and the pressure can be several powers of ten off, so any etching, onset or end of growth there is unsure.", "optB88-vdW": 573.0, "RPBE": 598.0}, {"member": "Ti(CH3CH(CH3)O)4", "note": "No temperature can be given in rev-vdW-DF2 and r²SCAN+rVV10. With shared crowding, 823 K. Any metal from the precursor by itself grows at this compound face's rates, though it would soon cover the face, so such growth may be false. The precursor's carbon has no sink in the model's main runs, so any that stays shuts the face, and limits the growth by assumption. A lack of deposition by the precursor alone, or a window's upper end, is therefore no sign that it's stable. In the other limit, if its carbon can also become graphite with no barrier, which may be too easy, the precursor alone first goes on depositing at 300 °C in rev-vdW-DF2.", "optB88-vdW": 898.0, "RPBE": 573.0}, {"member": "Ti(N(CH3)2)2Cl2", "note": "No temperature can be given in RPBE. With shared crowding, 823 K. Any metal from the precursor by itself grows at this compound face's rates, though it would soon cover the face, so such growth may be false. The precursor's carbon has no sink in the model's main runs, so any that stays shuts the face, and limits the growth by assumption. A lack of deposition by the precursor alone, or a window's upper end, is therefore no sign that it's stable. In the other limit, if its carbon can also become graphite with no barrier, which may be too easy, the precursor alone first goes on depositing at 500 °C in rev-vdW-DF2.", "rev-vdW-DF2": 773.0, "r²SCAN+rVV10": 848.0, "optB88-vdW": 823.0}, {"member": "Ti(N(CH3)2)3Cp", "note": "No temperature can be given in rev-vdW-DF2, r²SCAN+rVV10, optB88-vdW and RPBE. As the precursor lands, a ligand already lets go of much of its hold on the metal, so its binding includes that, and its first barriers aren't those of the whole molecule. Whether a search finds such a form is partly chance, and can make similar precursors' binding differ by over 2 eV. The precursor's carbon has no sink in the model's main runs, so any that stays shuts the face, and limits the growth by assumption. A lack of deposition by the precursor alone, or a window's upper end, is therefore no sign that it's stable. In the other limit, if its carbon can also become graphite with no barrier, which may be too easy, the precursor alone first goes on depositing at 400 °C in rev-vdW-DF2."}, {"member": "Ti(N(CH3)2)4", "note": "No temperature can be given in rev-vdW-DF2, r²SCAN+rVV10, optB88-vdW and RPBE. The precursor's carbon has no sink in the model's main runs, so any that stays shuts the face, and limits the growth by assumption. A lack of deposition by the precursor alone, or a window's upper end, is therefore no sign that it's stable. In the other limit, if its carbon can also become graphite with no barrier, which may be too easy, the precursor alone first goes on depositing at 375 °C in rev-vdW-DF2."}, {"member": "TiBr4", "note": "None up to 923 K in rev-vdW-DF2, r²SCAN+rVV10, optB88-vdW and RPBE."}, {"member": "TiCl4", "note": "None up to 923 K in rev-vdW-DF2, r²SCAN+rVV10, optB88-vdW and RPBE. "}, {"member": "TiCpCl3", "note": "No temperature can be given in rev-vdW-DF2, r²SCAN+rVV10, optB88-vdW and RPBE. The precursor's carbon has no sink in the model's main runs, so any that stays shuts the face, and limits the growth by assumption. A lack of deposition by the precursor alone, or a window's upper end, is therefore no sign that it's stable. In the other limit, if its carbon can also become graphite with no barrier, which may be too easy, the precursor alone first goes on depositing at 425 °C in rev-vdW-DF2."}, {"member": "TiF4", "note": "None up to 923 K in rev-vdW-DF2, r²SCAN+rVV10, optB88-vdW and RPBE. TiF3 leaves as fast as its vapour pressure in the model allows at 375 to 400 °C in r²SCAN+rVV10; 325 °C in optB88-vdW. That rate is an upper bound, and the pressure can be several powers of ten off, so any etching, onset or end of growth there is unsure."}, {"member": "TiI4", "note": "None up to 923 K in rev-vdW-DF2, r²SCAN+rVV10, optB88-vdW and RPBE."}], "agreement": {"all methods but RPBE": {"on_each_member's_sign": {"agree": 1, "disagree": 0}, "on_each_pair's_order": {"agree": 0, "disagree": 0}}, "all methods": {"on_each_member's_sign": {"agree": 3, "disagree": 0}, "on_each_pair's_order": {"agree": 0, "disagree": 0, "too_close_to_tell": 1}}, "RPBE against optB88-vdW": {"on_each_member's_sign": {"agree": 2, "disagree": 0}, "on_each_pair's_order": {"agree": 0, "disagree": 0, "too_close_to_tell": 1}, "mean_difference": -150.0, "mean_absolute_difference_as_percent_of_the_mean_size": 23.8, "mean_absolute_difference_in_changes_between_members_as_percent_of_their_mean_size": 107.7}}}, {"quantity": "the lowest temperature at which one dose of the precursor by itself leaves a C atom a nm² in broken ligands, in K", "methods_and_checks": ["Our own mean-field simulations of thermal ALD on one face of the film, every 25 °C from 50 to 650 °C, with rate constants from plane-wave DFT: rev-vdW-DF2's structures and vibrations, and each functional's single points. The model has only the film's own surface and buries free carbon only where a quantity says so, so it can miss the decomposition that ends a real window. It assumes that by-products never return, so that an uphill cycle can run, that a dose of Si or B limits itself, and that just one layer of a compound film can react in a cycle, and mixes freely. It also assumes that H and a co-reactant's own species don't crowd the precursor's, though in DFT's layers they do. Many windows rest on that, so a note gives rev-vdW-DF2's value with shared crowding where it differs. Each cycle has its own list of steps, whose choice can change a carbon-bearing precursor's growth hundreds of times, and decide whether there is any. A full layer can jam, since a step's products need their whole size in it, which can give a false lack of growth. Growth can be very sensitive to those sizes: making one residue 7% smaller cut one cycle's a hundredfold, and giving fragments that differ only in H their own sizes, in place of one, moved some onsets by over 200 K, in several functionals alike. Growth counts as the film's where it's near its composition, the precursor doesn't go on depositing with its residues, and no one foreign solid stays favoured, with over one atom a nm² of its foreign elements on the face, through all the doses (in unlimited growth, the precursor's) of the last cycle, or of most of the last ones where they swing. One usually is after some dose, so a real film may be impure. Growth doesn't count as self-limited where a longer dose of the precursor, or of a co-reactant with Al or Zn, was found to raise the deposit steeply, to several layers. All four functionals put every checked deposition from a halide, a carbonyl or RuO4 too far uphill, by about half of its enthalpy's mean size, so a lack of growth, or etching, may be false even where they agree. This model missed our pass mark against published processes (70% of each outcome right, and temperatures within 50 K, better than guessing their median and 75% in order). So did an earlier version, whose cases guided its changes. It ran at its own doses, on flat faces, and is fitted to no case, but wasn't built blind to any. Growth counted, self-limited or not, at any temperature that the paper tried, unless one foreign solid stayed favoured. The figures are rev-vdW-DF2's. Its new cases are too few for a pass. Of 6 processes that grew the metal, it grew it in 3, but all of those are just old cases with one more dose. In 6 that grew an oxide or a nitride, it grew no metal, but nothing else either. For 7 precursors, its temperatures of decomposition were a mean 219 K from the published ones (42% of the absolute temperature; +162 K with its sign), or 120 K (23%; +40 K) if their carbon can become graphite, against 85 K for guessing their median. Many of the published ones are only upper bounds, and one is disputed. On the old cases, which are no test of the changes, it grew the metal in 19 of the 24 that did (RPBE in 4, and rev-vdW-DF2 in 2 if every adsorbate crowds every other), and wrongly in 3 of the 11 that didn't. It was off by 78 K (16%; +58 K) in 18 lowest reported temperatures of growth, against 47 K for guessing, and by 267 K (50%; +255 K) in 8 of decomposition, or 126 K (24%; +37 K) with graphite, against 86 K. Temperatures outside 50 to 650 °C count as those ends, and without graphite 9 of the 15 precursors didn't decompose below 650 °C. Most of the processes that grew the metal burn the ligands of Ru, Rh or Ir, and none confirms the model's growth from a chloride, or of a silicide or an aluminide. The model also missed our pass mark on published processes for Co, Cu, Ni, Pt, W and four nitrides, with no silicide or aluminide among them. They were listed beforehand, but the model was then changed after runs on closely related cycles, and a few weren't calculated. In rev-vdW-DF2 it grew the metal in 13 of 15 that did (7 if every adsorbate crowds every other, and 4 in RPBE), though two of those were only a Cu precursor's own decomposition. The count stayed at 13 until more of nitrogen's steps were added, which made it 14, but that came after these results had been seen, so the gain is no test. It grew the metal in just 2 of 12 more that had been set aside as poorer tests. It grew a conducting nitride in 2 of 10 that did, and only from 450 °C. Of 28 that gave an oxide, another nitride or nothing, it wrongly grew the conductor in 11 (4 with that crowding), and nothing in 14. With O₂ or O₃ as the only co-reactant, all 12 processes of Co, Cu, Ni and W really gave oxides, but it gave the metal in 7. It was off by a mean 122 K (23% of the absolute temperature; +89 K with its sign) in 11 lowest reported temperatures of growth, most of all on the nitrides, against 79 K for guessing their median. In 11 temperatures of decomposition, many only bounds and none on Cu or Ni, it was off by 264 K (51%; +264 K), or 135 K (26%; +84 K) with graphite, against 66 K. Those figures count as 650 °C the 2 that didn't grow below that, and the 7 that didn't decompose (1 with graphite)."], "members": [{"member": "Ti(C6H6)2", "note": "None up to 923 K in RPBE. Perhaps lower in rev-vdW-DF2, r²SCAN+rVV10 and optB88-vdW. The precursor's carbon has no sink in the model's main runs, so any that stays shuts the face, and limits the growth by assumption. A lack of deposition by the precursor alone, or a window's upper end, is therefore no sign that it's stable. In the other limit, if its carbon can also become graphite with no barrier, which may be too easy, the precursor alone first goes on depositing at 325 °C in rev-vdW-DF2.", "rev-vdW-DF2": 323.0, "r²SCAN+rVV10": 323.0, "optB88-vdW": 323.0}, {"member": "Ti(CH3)2Cp2", "note": "Perhaps lower in rev-vdW-DF2, r²SCAN+rVV10, optB88-vdW and RPBE. The precursor's carbon has no sink in the model's main runs, so any that stays shuts the face, and limits the growth by assumption. A lack of deposition by the precursor alone, or a window's upper end, is therefore no sign that it's stable. In the other limit, if its carbon can also become graphite with no barrier, which may be too easy, the precursor alone first goes on depositing at 375 °C in rev-vdW-DF2.", "rev-vdW-DF2": 323.0, "r²SCAN+rVV10": 323.0, "optB88-vdW": 323.0, "RPBE": 323.0}, {"member": "Ti(CH3)Cl3", "note": "Perhaps lower in rev-vdW-DF2, r²SCAN+rVV10, optB88-vdW and RPBE. Any metal from the precursor by itself grows at this compound face's rates, though it would soon cover the face, so such growth may be false. The precursor's carbon has no sink in the model's main runs, so any that stays shuts the face, and limits the growth by assumption. A lack of deposition by the precursor alone, or a window's upper end, is therefore no sign that it's stable. In the other limit, if its carbon can also become graphite with no barrier, which may be too easy, the precursor alone first goes on depositing at 275 °C in rev-vdW-DF2. TiCl3 leaves as fast as its vapour pressure in the model allows at 200 to 225 °C in r²SCAN+rVV10; 225 to 250 °C in optB88-vdW. That rate is an upper bound, and the pressure can be several powers of ten off, so any etching, onset or end of growth there is unsure.", "rev-vdW-DF2": 323.0, "r²SCAN+rVV10": 323.0, "optB88-vdW": 323.0, "RPBE": 323.0}, {"member": "Ti(CH3CH(CH3)O)4", "note": "Perhaps lower in rev-vdW-DF2, r²SCAN+rVV10 and optB88-vdW. With shared crowding, 498 K. Any metal from the precursor by itself grows at this compound face's rates, though it would soon cover the face, so such growth may be false. The precursor's carbon has no sink in the model's main runs, so any that stays shuts the face, and limits the growth by assumption. A lack of deposition by the precursor alone, or a window's upper end, is therefore no sign that it's stable. In the other limit, if its carbon can also become graphite with no barrier, which may be too easy, the precursor alone first goes on depositing at 300 °C in rev-vdW-DF2.", "rev-vdW-DF2": 323.0, "r²SCAN+rVV10": 323.0, "optB88-vdW": 323.0, "RPBE": 648.0}, {"member": "Ti(N(CH3)2)2Cl2", "note": "Perhaps lower in rev-vdW-DF2, r²SCAN+rVV10, optB88-vdW and RPBE. Any metal from the precursor by itself grows at this compound face's rates, though it would soon cover the face, so such growth may be false. The precursor's carbon has no sink in the model's main runs, so any that stays shuts the face, and limits the growth by assumption. A lack of deposition by the precursor alone, or a window's upper end, is therefore no sign that it's stable. In the other limit, if its carbon can also become graphite with no barrier, which may be too easy, the precursor alone first goes on depositing at 500 °C in rev-vdW-DF2.", "rev-vdW-DF2": 323.0, "r²SCAN+rVV10": 323.0, "optB88-vdW": 323.0, "RPBE": 323.0}, {"member": "Ti(N(CH3)2)3Cp", "note": "None up to 923 K in RPBE. Perhaps lower in rev-vdW-DF2, r²SCAN+rVV10 and optB88-vdW. As the precursor lands, a ligand already lets go of much of its hold on the metal, so its binding includes that, and its first barriers aren't those of the whole molecule. Whether a search finds such a form is partly chance, and can make similar precursors' binding differ by over 2 eV. The precursor's carbon has no sink in the model's main runs, so any that stays shuts the face, and limits the growth by assumption. A lack of deposition by the precursor alone, or a window's upper end, is therefore no sign that it's stable. In the other limit, if its carbon can also become graphite with no barrier, which may be too easy, the precursor alone first goes on depositing at 400 °C in rev-vdW-DF2.", "rev-vdW-DF2": 323.0, "r²SCAN+rVV10": 323.0, "optB88-vdW": 323.0}, {"member": "Ti(N(CH3)2)4", "note": "None up to 923 K in RPBE. Perhaps lower in rev-vdW-DF2, r²SCAN+rVV10 and optB88-vdW. The precursor's carbon has no sink in the model's main runs, so any that stays shuts the face, and limits the growth by assumption. A lack of deposition by the precursor alone, or a window's upper end, is therefore no sign that it's stable. In the other limit, if its carbon can also become graphite with no barrier, which may be too easy, the precursor alone first goes on depositing at 375 °C in rev-vdW-DF2.", "rev-vdW-DF2": 323.0, "r²SCAN+rVV10": 323.0, "optB88-vdW": 323.0}, {"member": "TiCpCl3", "note": "With shared crowding, 573 K. The precursor's carbon has no sink in the model's main runs, so any that stays shuts the face, and limits the growth by assumption. A lack of deposition by the precursor alone, or a window's upper end, is therefore no sign that it's stable. In the other limit, if its carbon can also become graphite with no barrier, which may be too easy, the precursor alone first goes on depositing at 425 °C in rev-vdW-DF2.", "rev-vdW-DF2": 423.0, "r²SCAN+rVV10": 473.0, "optB88-vdW": 423.0, "RPBE": 573.0}], "agreement": {"all methods but RPBE": {"on_each_member's_sign": {"agree": 8, "disagree": 0}, "on_each_pair's_order": {"agree": 7, "disagree": 0, "too_close_to_tell": 21}}, "all methods": {"on_each_member's_sign": {"agree": 8, "disagree": 0}, "on_each_pair's_order": {"agree": 6, "disagree": 1, "too_close_to_tell": 21}}, "r²SCAN+rVV10 against rev-vdW-DF2": {"on_each_member's_sign": {"agree": 8, "disagree": 0}, "on_each_pair's_order": {"agree": 7, "disagree": 0, "too_close_to_tell": 21}, "mean_difference": 6.25, "mean_absolute_difference_as_percent_of_the_mean_size": 1.9, "mean_absolute_difference_in_changes_between_members_as_percent_of_their_mean_size": null}, "optB88-vdW against rev-vdW-DF2": {"on_each_member's_sign": {"agree": 8, "disagree": 0}, "on_each_pair's_order": {"agree": 7, "disagree": 0, "too_close_to_tell": 21}, "mean_difference": 0.0, "mean_absolute_difference_as_percent_of_the_mean_size": 0.0, "mean_absolute_difference_in_changes_between_members_as_percent_of_their_mean_size": null}, "RPBE against rev-vdW-DF2": {"on_each_member's_sign": {"agree": 5, "disagree": 0}, "on_each_pair's_order": {"agree": 3, "disagree": 1, "too_close_to_tell": 6}, "mean_difference": 95.0, "mean_absolute_difference_as_percent_of_the_mean_size": 27.7, "mean_absolute_difference_in_changes_between_members_as_percent_of_their_mean_size": 400.0}}}, {"quantity": "the lowest temperature at which the precursor by itself goes on depositing if its carbon can also become graphite with no barrier, in K", "methods_and_checks": ["Our own mean-field simulations of thermal ALD on one face of the film, every 25 °C from 50 to 650 °C, with rate constants from plane-wave DFT: rev-vdW-DF2's structures and vibrations, and each functional's single points. The model has only the film's own surface and buries free carbon only where a quantity says so, so it can miss the decomposition that ends a real window. It assumes that by-products never return, so that an uphill cycle can run, that a dose of Si or B limits itself, and that just one layer of a compound film can react in a cycle, and mixes freely. It also assumes that H and a co-reactant's own species don't crowd the precursor's, though in DFT's layers they do. Many windows rest on that, so a note gives rev-vdW-DF2's value with shared crowding where it differs. Each cycle has its own list of steps, whose choice can change a carbon-bearing precursor's growth hundreds of times, and decide whether there is any. A full layer can jam, since a step's products need their whole size in it, which can give a false lack of growth. Growth can be very sensitive to those sizes: making one residue 7% smaller cut one cycle's a hundredfold, and giving fragments that differ only in H their own sizes, in place of one, moved some onsets by over 200 K, in several functionals alike. Growth counts as the film's where it's near its composition, the precursor doesn't go on depositing with its residues, and no one foreign solid stays favoured, with over one atom a nm² of its foreign elements on the face, through all the doses (in unlimited growth, the precursor's) of the last cycle, or of most of the last ones where they swing. One usually is after some dose, so a real film may be impure. Growth doesn't count as self-limited where a longer dose of the precursor, or of a co-reactant with Al or Zn, was found to raise the deposit steeply, to several layers. All four functionals put every checked deposition from a halide, a carbonyl or RuO4 too far uphill, by about half of its enthalpy's mean size, so a lack of growth, or etching, may be false even where they agree. This model missed our pass mark against published processes (70% of each outcome right, and temperatures within 50 K, better than guessing their median and 75% in order). So did an earlier version, whose cases guided its changes. It ran at its own doses, on flat faces, and is fitted to no case, but wasn't built blind to any. Growth counted, self-limited or not, at any temperature that the paper tried, unless one foreign solid stayed favoured. The figures are rev-vdW-DF2's. Its new cases are too few for a pass. Of 6 processes that grew the metal, it grew it in 3, but all of those are just old cases with one more dose. In 6 that grew an oxide or a nitride, it grew no metal, but nothing else either. For 7 precursors, its temperatures of decomposition were a mean 219 K from the published ones (42% of the absolute temperature; +162 K with its sign), or 120 K (23%; +40 K) if their carbon can become graphite, against 85 K for guessing their median. Many of the published ones are only upper bounds, and one is disputed. On the old cases, which are no test of the changes, it grew the metal in 19 of the 24 that did (RPBE in 4, and rev-vdW-DF2 in 2 if every adsorbate crowds every other), and wrongly in 3 of the 11 that didn't. It was off by 78 K (16%; +58 K) in 18 lowest reported temperatures of growth, against 47 K for guessing, and by 267 K (50%; +255 K) in 8 of decomposition, or 126 K (24%; +37 K) with graphite, against 86 K. Temperatures outside 50 to 650 °C count as those ends, and without graphite 9 of the 15 precursors didn't decompose below 650 °C. Most of the processes that grew the metal burn the ligands of Ru, Rh or Ir, and none confirms the model's growth from a chloride, or of a silicide or an aluminide. The model also missed our pass mark on published processes for Co, Cu, Ni, Pt, W and four nitrides, with no silicide or aluminide among them. They were listed beforehand, but the model was then changed after runs on closely related cycles, and a few weren't calculated. In rev-vdW-DF2 it grew the metal in 13 of 15 that did (7 if every adsorbate crowds every other, and 4 in RPBE), though two of those were only a Cu precursor's own decomposition. The count stayed at 13 until more of nitrogen's steps were added, which made it 14, but that came after these results had been seen, so the gain is no test. It grew the metal in just 2 of 12 more that had been set aside as poorer tests. It grew a conducting nitride in 2 of 10 that did, and only from 450 °C. Of 28 that gave an oxide, another nitride or nothing, it wrongly grew the conductor in 11 (4 with that crowding), and nothing in 14. With O₂ or O₃ as the only co-reactant, all 12 processes of Co, Cu, Ni and W really gave oxides, but it gave the metal in 7. It was off by a mean 122 K (23% of the absolute temperature; +89 K with its sign) in 11 lowest reported temperatures of growth, most of all on the nitrides, against 79 K for guessing their median. In 11 temperatures of decomposition, many only bounds and none on Cu or Ni, it was off by 264 K (51%; +264 K), or 135 K (26%; +84 K) with graphite, against 66 K. Those figures count as 650 °C the 2 that didn't grow below that, and the 7 that didn't decompose (1 with graphite)."], "members": [{"member": "Ti(C6H6)2", "note": "No temperature can be given in RPBE. With shared crowding, 623 K. The precursor's carbon has no sink in the model's main runs, so any that stays shuts the face, and limits the growth by assumption. A lack of deposition by the precursor alone, or a window's upper end, is therefore no sign that it's stable. In the other limit, if its carbon can also become graphite with no barrier, which may be too easy, the precursor alone first goes on depositing at 325 °C in rev-vdW-DF2.", "rev-vdW-DF2": 598.0, "r²SCAN+rVV10": 623.0, "optB88-vdW": 598.0}, {"member": "Ti(CH3)2Cp2", "note": "The precursor's carbon has no sink in the model's main runs, so any that stays shuts the face, and limits the growth by assumption. A lack of deposition by the precursor alone, or a window's upper end, is therefore no sign that it's stable. In the other limit, if its carbon can also become graphite with no barrier, which may be too easy, the precursor alone first goes on depositing at 375 °C in rev-vdW-DF2.", "rev-vdW-DF2": 648.0, "r²SCAN+rVV10": 673.0, "optB88-vdW": 623.0, "RPBE": 773.0}, {"member": "Ti(CH3)Cl3", "note": "With shared crowding, 498 K. Any metal from the precursor by itself grows at this compound face's rates, though it would soon cover the face, so such growth may be false. The precursor's carbon has no sink in the model's main runs, so any that stays shuts the face, and limits the growth by assumption. A lack of deposition by the precursor alone, or a window's upper end, is therefore no sign that it's stable. In the other limit, if its carbon can also become graphite with no barrier, which may be too easy, the precursor alone first goes on depositing at 275 °C in rev-vdW-DF2. TiCl3 leaves as fast as its vapour pressure in the model allows at 200 to 225 °C in r²SCAN+rVV10; 225 to 250 °C in optB88-vdW. That rate is an upper bound, and the pressure can be several powers of ten off, so any etching, onset or end of growth there is unsure.", "rev-vdW-DF2": 548.0, "r²SCAN+rVV10": 548.0, "optB88-vdW": 548.0, "RPBE": 598.0}, {"member": "Ti(CH3CH(CH3)O)4", "note": "Any metal from the precursor by itself grows at this compound face's rates, though it would soon cover the face, so such growth may be false. The precursor's carbon has no sink in the model's main runs, so any that stays shuts the face, and limits the growth by assumption. A lack of deposition by the precursor alone, or a window's upper end, is therefore no sign that it's stable. In the other limit, if its carbon can also become graphite with no barrier, which may be too easy, the precursor alone first goes on depositing at 300 °C in rev-vdW-DF2.", "rev-vdW-DF2": 573.0, "r²SCAN+rVV10": 723.0, "optB88-vdW": 548.0, "RPBE": 523.0}, {"member": "Ti(N(CH3)2)2Cl2", "note": "No temperature can be given in RPBE. With shared crowding, 823 K. Any metal from the precursor by itself grows at this compound face's rates, though it would soon cover the face, so such growth may be false. The precursor's carbon has no sink in the model's main runs, so any that stays shuts the face, and limits the growth by assumption. A lack of deposition by the precursor alone, or a window's upper end, is therefore no sign that it's stable. In the other limit, if its carbon can also become graphite with no barrier, which may be too easy, the precursor alone first goes on depositing at 500 °C in rev-vdW-DF2.", "rev-vdW-DF2": 773.0, "r²SCAN+rVV10": 773.0, "optB88-vdW": 823.0}, {"member": "Ti(N(CH3)2)3Cp", "note": "No temperature can be given in RPBE. As the precursor lands, a ligand already lets go of much of its hold on the metal, so its binding includes that, and its first barriers aren't those of the whole molecule. Whether a search finds such a form is partly chance, and can make similar precursors' binding differ by over 2 eV. The precursor's carbon has no sink in the model's main runs, so any that stays shuts the face, and limits the growth by assumption. A lack of deposition by the precursor alone, or a window's upper end, is therefore no sign that it's stable. In the other limit, if its carbon can also become graphite with no barrier, which may be too easy, the precursor alone first goes on depositing at 400 °C in rev-vdW-DF2.", "rev-vdW-DF2": 673.0, "r²SCAN+rVV10": 898.0, "optB88-vdW": 648.0}, {"member": "Ti(N(CH3)2)4", "note": "No temperature can be given in RPBE. With shared crowding, 623 K. The precursor's carbon has no sink in the model's main runs, so any that stays shuts the face, and limits the growth by assumption. A lack of deposition by the precursor alone, or a window's upper end, is therefore no sign that it's stable. In the other limit, if its carbon can also become graphite with no barrier, which may be too easy, the precursor alone first goes on depositing at 375 °C in rev-vdW-DF2.", "rev-vdW-DF2": 648.0, "r²SCAN+rVV10": 923.0, "optB88-vdW": 673.0}, {"member": "TiCpCl3", "note": "The precursor's carbon has no sink in the model's main runs, so any that stays shuts the face, and limits the growth by assumption. A lack of deposition by the precursor alone, or a window's upper end, is therefore no sign that it's stable. In the other limit, if its carbon can also become graphite with no barrier, which may be too easy, the precursor alone first goes on depositing at 425 °C in rev-vdW-DF2.", "rev-vdW-DF2": 698.0, "r²SCAN+rVV10": 748.0, "optB88-vdW": 698.0, "RPBE": 748.0}], "agreement": {"all methods but RPBE": {"on_each_member's_sign": {"agree": 8, "disagree": 0}, "on_each_pair's_order": {"agree": 15, "disagree": 6, "too_close_to_tell": 7}}, "all methods": {"on_each_member's_sign": {"agree": 8, "disagree": 0}, "on_each_pair's_order": {"agree": 14, "disagree": 7, "too_close_to_tell": 7}}, "r²SCAN+rVV10 against rev-vdW-DF2": {"on_each_member's_sign": {"agree": 8, "disagree": 0}, "on_each_pair's_order": {"agree": 16, "disagree": 4, "too_close_to_tell": 8}, "mean_difference": 93.8, "mean_absolute_difference_as_percent_of_the_mean_size": 14.5, "mean_absolute_difference_in_changes_between_members_as_percent_of_their_mean_size": 142.3}, "optB88-vdW against rev-vdW-DF2": {"on_each_member's_sign": {"agree": 8, "disagree": 0}, "on_each_pair's_order": {"agree": 20, "disagree": 0, "too_close_to_tell": 8}, "mean_difference": 0.0, "mean_absolute_difference_as_percent_of_the_mean_size": 2.9, "mean_absolute_difference_in_changes_between_members_as_percent_of_their_mean_size": 35.1}, "RPBE against rev-vdW-DF2": {"on_each_member's_sign": {"agree": 4, "disagree": 0}, "on_each_pair's_order": {"agree": 4, "disagree": 0, "too_close_to_tell": 2}, "mean_difference": 43.8, "mean_absolute_difference_as_percent_of_the_mean_size": 11.1}}}, {"quantity": "the width of the film's window of self-limited growth up to 400 °C, in K (25 for each temperature in it)", "methods_and_checks": ["Our own mean-field simulations of thermal ALD on one face of the film, every 25 °C from 50 to 650 °C, with rate constants from plane-wave DFT: rev-vdW-DF2's structures and vibrations, and each functional's single points. The model has only the film's own surface and buries free carbon only where a quantity says so, so it can miss the decomposition that ends a real window. It assumes that by-products never return, so that an uphill cycle can run, that a dose of Si or B limits itself, and that just one layer of a compound film can react in a cycle, and mixes freely. It also assumes that H and a co-reactant's own species don't crowd the precursor's, though in DFT's layers they do. Many windows rest on that, so a note gives rev-vdW-DF2's value with shared crowding where it differs. Each cycle has its own list of steps, whose choice can change a carbon-bearing precursor's growth hundreds of times, and decide whether there is any. A full layer can jam, since a step's products need their whole size in it, which can give a false lack of growth. Growth can be very sensitive to those sizes: making one residue 7% smaller cut one cycle's a hundredfold, and giving fragments that differ only in H their own sizes, in place of one, moved some onsets by over 200 K, in several functionals alike. Growth counts as the film's where it's near its composition, the precursor doesn't go on depositing with its residues, and no one foreign solid stays favoured, with over one atom a nm² of its foreign elements on the face, through all the doses (in unlimited growth, the precursor's) of the last cycle, or of most of the last ones where they swing. One usually is after some dose, so a real film may be impure. Growth doesn't count as self-limited where a longer dose of the precursor, or of a co-reactant with Al or Zn, was found to raise the deposit steeply, to several layers. All four functionals put every checked deposition from a halide, a carbonyl or RuO4 too far uphill, by about half of its enthalpy's mean size, so a lack of growth, or etching, may be false even where they agree. This model missed our pass mark against published processes (70% of each outcome right, and temperatures within 50 K, better than guessing their median and 75% in order). So did an earlier version, whose cases guided its changes. It ran at its own doses, on flat faces, and is fitted to no case, but wasn't built blind to any. Growth counted, self-limited or not, at any temperature that the paper tried, unless one foreign solid stayed favoured. The figures are rev-vdW-DF2's. Its new cases are too few for a pass. Of 6 processes that grew the metal, it grew it in 3, but all of those are just old cases with one more dose. In 6 that grew an oxide or a nitride, it grew no metal, but nothing else either. For 7 precursors, its temperatures of decomposition were a mean 219 K from the published ones (42% of the absolute temperature; +162 K with its sign), or 120 K (23%; +40 K) if their carbon can become graphite, against 85 K for guessing their median. Many of the published ones are only upper bounds, and one is disputed. On the old cases, which are no test of the changes, it grew the metal in 19 of the 24 that did (RPBE in 4, and rev-vdW-DF2 in 2 if every adsorbate crowds every other), and wrongly in 3 of the 11 that didn't. It was off by 78 K (16%; +58 K) in 18 lowest reported temperatures of growth, against 47 K for guessing, and by 267 K (50%; +255 K) in 8 of decomposition, or 126 K (24%; +37 K) with graphite, against 86 K. Temperatures outside 50 to 650 °C count as those ends, and without graphite 9 of the 15 precursors didn't decompose below 650 °C. Most of the processes that grew the metal burn the ligands of Ru, Rh or Ir, and none confirms the model's growth from a chloride, or of a silicide or an aluminide. The model also missed our pass mark on published processes for Co, Cu, Ni, Pt, W and four nitrides, with no silicide or aluminide among them. They were listed beforehand, but the model was then changed after runs on closely related cycles, and a few weren't calculated. In rev-vdW-DF2 it grew the metal in 13 of 15 that did (7 if every adsorbate crowds every other, and 4 in RPBE), though two of those were only a Cu precursor's own decomposition. The count stayed at 13 until more of nitrogen's steps were added, which made it 14, but that came after these results had been seen, so the gain is no test. It grew the metal in just 2 of 12 more that had been set aside as poorer tests. It grew a conducting nitride in 2 of 10 that did, and only from 450 °C. Of 28 that gave an oxide, another nitride or nothing, it wrongly grew the conductor in 11 (4 with that crowding), and nothing in 14. With O₂ or O₃ as the only co-reactant, all 12 processes of Co, Cu, Ni and W really gave oxides, but it gave the metal in 7. It was off by a mean 122 K (23% of the absolute temperature; +89 K with its sign) in 11 lowest reported temperatures of growth, most of all on the nitrides, against 79 K for guessing their median. In 11 temperatures of decomposition, many only bounds and none on Cu or Ni, it was off by 264 K (51%; +264 K), or 135 K (26%; +84 K) with graphite, against 66 K. Those figures count as 650 °C the 2 that didn't grow below that, and the 7 that didn't decompose (1 with graphite)."], "members": [{"member": "Ti(C6H6)2", "note": "The precursor's carbon has no sink in the model's main runs, so any that stays shuts the face, and limits the growth by assumption. A lack of deposition by the precursor alone, or a window's upper end, is therefore no sign that it's stable. In the other limit, if its carbon can also become graphite with no barrier, which may be too easy, the precursor alone first goes on depositing at 325 °C in rev-vdW-DF2. Near or below the simulated amounts of Si*, DFT's layers rebuild the face or react, so their saturation is unsure, and a real face may go on reacting.", "rev-vdW-DF2": 0.0, "r²SCAN+rVV10": 0.0, "optB88-vdW": 0.0, "RPBE": 0.0}, {"member": "Ti(CH3)2Cp2", "note": "The precursor's carbon has no sink in the model's main runs, so any that stays shuts the face, and limits the growth by assumption. A lack of deposition by the precursor alone, or a window's upper end, is therefore no sign that it's stable. In the other limit, if its carbon can also become graphite with no barrier, which may be too easy, the precursor alone first goes on depositing at 375 °C in rev-vdW-DF2. Near or below the simulated amounts of Si*, DFT's layers rebuild the face or react, so their saturation is unsure, and a real face may go on reacting.", "rev-vdW-DF2": 0.0, "r²SCAN+rVV10": 0.0, "optB88-vdW": 0.0, "RPBE": 0.0}, {"member": "Ti(CH3)Cl3", "note": "Any metal from the precursor by itself grows at this compound face's rates, though it would soon cover the face, so such growth may be false. The precursor's carbon has no sink in the model's main runs, so any that stays shuts the face, and limits the growth by assumption. A lack of deposition by the precursor alone, or a window's upper end, is therefore no sign that it's stable. In the other limit, if its carbon can also become graphite with no barrier, which may be too easy, the precursor alone first goes on depositing at 275 °C in rev-vdW-DF2. TiCl3 leaves as fast as its vapour pressure in the model allows at 175 °C in rev-vdW-DF2; 200 to 225 °C in r²SCAN+rVV10; 225 to 250 °C in optB88-vdW. That rate is an upper bound, and the pressure can be several powers of ten off, so any etching, onset or end of growth there is unsure. Near or below the simulated amounts of Si*, DFT's layers rebuild the face or react, so their saturation is unsure, and a real face may go on reacting.", "rev-vdW-DF2": 0.0, "r²SCAN+rVV10": 0.0, "optB88-vdW": 0.0, "RPBE": 0.0}, {"member": "Ti(CH3CH(CH3)O)4", "note": "Any metal from the precursor by itself grows at this compound face's rates, though it would soon cover the face, so such growth may be false. The precursor's carbon has no sink in the model's main runs, so any that stays shuts the face, and limits the growth by assumption. A lack of deposition by the precursor alone, or a window's upper end, is therefore no sign that it's stable. In the other limit, if its carbon can also become graphite with no barrier, which may be too easy, the precursor alone first goes on depositing at 300 °C in rev-vdW-DF2. Near or below the simulated amounts of Si*, DFT's layers rebuild the face or react, so their saturation is unsure, and a real face may go on reacting.", "rev-vdW-DF2": 0.0, "r²SCAN+rVV10": 0.0, "optB88-vdW": 0.0, "RPBE": 0.0}, {"member": "Ti(N(CH3)2)2Cl2", "note": "Any metal from the precursor by itself grows at this compound face's rates, though it would soon cover the face, so such growth may be false. The precursor's carbon has no sink in the model's main runs, so any that stays shuts the face, and limits the growth by assumption. A lack of deposition by the precursor alone, or a window's upper end, is therefore no sign that it's stable. In the other limit, if its carbon can also become graphite with no barrier, which may be too easy, the precursor alone first goes on depositing at 500 °C in rev-vdW-DF2.", "rev-vdW-DF2": 0.0, "r²SCAN+rVV10": 0.0, "optB88-vdW": 0.0, "RPBE": 0.0}, {"member": "Ti(N(CH3)2)3Cp", "note": "As the precursor lands, a ligand already lets go of much of its hold on the metal, so its binding includes that, and its first barriers aren't those of the whole molecule. Whether a search finds such a form is partly chance, and can make similar precursors' binding differ by over 2 eV. The precursor's carbon has no sink in the model's main runs, so any that stays shuts the face, and limits the growth by assumption. A lack of deposition by the precursor alone, or a window's upper end, is therefore no sign that it's stable. In the other limit, if its carbon can also become graphite with no barrier, which may be too easy, the precursor alone first goes on depositing at 400 °C in rev-vdW-DF2. Near or below the simulated amounts of Si*, DFT's layers rebuild the face or react, so their saturation is unsure, and a real face may go on reacting.", "rev-vdW-DF2": 0.0, "r²SCAN+rVV10": 0.0, "optB88-vdW": 0.0, "RPBE": 0.0}, {"member": "Ti(N(CH3)2)4", "note": "The precursor's carbon has no sink in the model's main runs, so any that stays shuts the face, and limits the growth by assumption. A lack of deposition by the precursor alone, or a window's upper end, is therefore no sign that it's stable. In the other limit, if its carbon can also become graphite with no barrier, which may be too easy, the precursor alone first goes on depositing at 375 °C in rev-vdW-DF2. Near or below the simulated amounts of Si*, DFT's layers rebuild the face or react, so their saturation is unsure, and a real face may go on reacting.", "rev-vdW-DF2": 0.0, "r²SCAN+rVV10": 0.0, "optB88-vdW": 0.0, "RPBE": 0.0}, {"member": "TiBr4", "note": "With shared crowding, 0 K. Up to 400 °C the film is etched as TiBr3 in only some functionals (400 °C in RPBE), so that may be their error.", "r²SCAN+rVV10": 0.0, "optB88-vdW": 0.0}, {"member": "TiCl4", "note": "With shared crowding, 25 K. Whether the film grows up to 400 °C in rev-vdW-DF2 is reversed if a metal atom can join or leave the film with one halogen, as at a kink.", "rev-vdW-DF2": 0.0, "r²SCAN+rVV10": 0.0, "optB88-vdW": 0.0}, {"member": "TiCpCl3", "note": "The precursor's carbon has no sink in the model's main runs, so any that stays shuts the face, and limits the growth by assumption. A lack of deposition by the precursor alone, or a window's upper end, is therefore no sign that it's stable. In the other limit, if its carbon can also become graphite with no barrier, which may be too easy, the precursor alone first goes on depositing at 425 °C in rev-vdW-DF2. Near or below the simulated amounts of Si*, DFT's layers rebuild the face or react, so their saturation is unsure, and a real face may go on reacting.", "rev-vdW-DF2": 0.0, "r²SCAN+rVV10": 0.0, "optB88-vdW": 0.0, "RPBE": 0.0}, {"member": "TiF4", "note": "With shared crowding, 25 K. TiF3 leaves as fast as its vapour pressure in the model allows at 275 to 325 °C in rev-vdW-DF2; 375 to 475 °C in r²SCAN+rVV10; 325 to 400 °C in optB88-vdW. That rate is an upper bound, and the pressure can be several powers of ten off, so any etching, onset or end of growth there is unsure. Whether the film grows up to 400 °C in rev-vdW-DF2 is reversed if a metal atom can join or leave the film with one halogen, as at a kink.", "rev-vdW-DF2": 0.0, "r²SCAN+rVV10": 0.0, "optB88-vdW": 0.0}, {"member": "TiI4", "note": "With shared crowding, 0 K. Up to 400 °C the film is etched as TiI3 (which is assumed to be as volatile as TiBr3) in only some functionals (375 to 400 °C in RPBE), so that may be their error. At 325 °C in rev-vdW-DF2 the face grows under a layer of TiI3*, whose volatility is assumed and whose size is rough, so that growth may be false."}]}]}